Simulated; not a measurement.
{"series": "Adsorption of the compounds MMe3 on Si(100)-(2×1), with one H on each dimer atom, beyond DFT", "what_changes": "the central atom M", "about": "These values are gathered from the members' own records, and the series may have further members that aren't given here. A pair of members is compared in the methods that have both. The methods disagree on it if two put it in opposite orders, each by more than any stated margin, and it's otherwise too close to tell if one is within that margin. Signs are counted likewise. A percentage is null where the mean size is within the margin. Agreement between methods doesn't show that they're right.", "quantities": [{"quantity": "adsorption energy, in eV", "methods_and_checks": ["Plane-wave PAW DFT, with one adsorbate in a periodic slab's cell. A learned potential proposed the poses, r²SCAN+rVV10 relaxed the best, and the other functionals took its lowest structure, which they relaxed again on metals and left as it was elsewhere, so another form may be lower in them. Each value is for the lowest structure found in which the adsorbate stays whole, counted from the clean slab and the free adsorbate, and is negative for binding. A member that reacted in every start, or in effect in its lowest structure, is missing. Reactions weren't searched for and no barrier was calculated, so a member with no remark on a lower product may be only metastable too. Members can also differ in their cell, as each one's coverage shows, and unlike surfaces in their slab's thickness and in how fully they're ended. The methods beyond DFT are single points on r²SCAN+rVV10's structures. The RPA takes the whole slab and PBEsol's orbitals, and rSE adds renormalised single excitations. A CCSD(T)-corrected value is RPA+rSE's on the slab, or failing that r²SCAN+rVV10's, plus CCSD(T)'s difference from it on a capped cluster."], "members": [{"member": "AlMe3", "note": "0.8 per nm²; Al partly bonded to the surface's H at 2.00 Å; counted from the monomer, though its vapour can be largely dimers; in r²SCAN+rVV10 its class is unchecked against measurements; in CCSD(T) its class is unchecked against measurements", "CCSD(T)-corrected": -0.49, "RPA+rSE": -0.53, "RPA": -0.38, "r²SCAN+rVV10": -0.51, "rev-vdW-DF2": -0.49, "RPBE-D3": -0.44, "HSE06-D3": -0.64, "ωB97M-V": -0.58}, {"member": "GaMe3", "note": "0.8 per nm²; Ga partly bonded to the surface's H at 2.09 Å; the search also met a lower product of a reaction, at -0.64 eV in r²SCAN+rVV10; in r²SCAN+rVV10 its class is unchecked against measurements; in CCSD(T) its class is unchecked against measurements", "CCSD(T)-corrected": -0.45, "RPA+rSE": -0.48, "RPA": -0.34, "r²SCAN+rVV10": -0.47, "rev-vdW-DF2": -0.43, "RPBE-D3": -0.39, "HSE06-D3": -0.58, "ωB97M-V": -0.52}, {"member": "InMe3", "note": "0.8 per nm²; In partly bonded to the surface's H at 2.24 Å; the search also met a lower product of a reaction, at -1.52 eV in r²SCAN+rVV10; in r²SCAN+rVV10 its class is unchecked against measurements; in CCSD(T) its class is unchecked against measurements", "CCSD(T)-corrected": -0.49, "RPA+rSE": -0.51, "RPA": -0.39, "r²SCAN+rVV10": -0.5, "rev-vdW-DF2": -0.46, "RPBE-D3": -0.41, "HSE06-D3": -0.63, "ωB97M-V": -0.56}], "agreement": {"margin": 0.05, "all methods": {"on_each_member's_sign": {"agree": 3, "disagree": 0}, "on_each_pair's_order": {"agree": 0, "disagree": 0, "too_close_to_tell": 3}}, "RPA+rSE against CCSD(T)-corrected": {"on_each_member's_sign": {"agree": 3, "disagree": 0}, "on_each_pair's_order": {"agree": 0, "disagree": 0, "too_close_to_tell": 3}, "mean_difference": -0.03, "mean_absolute_difference_as_percent_of_the_mean_size": 6.3, "mean_absolute_difference_in_changes_between_members_as_percent_of_their_mean_size": null}, "RPA against CCSD(T)-corrected": {"on_each_member's_sign": {"agree": 3, "disagree": 0}, "on_each_pair's_order": {"agree": 0, "disagree": 0, "too_close_to_tell": 3}, "mean_difference": 0.107, "mean_absolute_difference_as_percent_of_the_mean_size": 22.4, "mean_absolute_difference_in_changes_between_members_as_percent_of_their_mean_size": null}, "r²SCAN+rVV10 against CCSD(T)-corrected": {"on_each_member's_sign": {"agree": 3, "disagree": 0}, "on_each_pair's_order": {"agree": 0, "disagree": 0, "too_close_to_tell": 3}, "mean_difference": -0.0167, "mean_absolute_difference_as_percent_of_the_mean_size": 3.5, "mean_absolute_difference_in_changes_between_members_as_percent_of_their_mean_size": null}, "rev-vdW-DF2 against CCSD(T)-corrected": {"on_each_member's_sign": {"agree": 3, "disagree": 0}, "on_each_pair's_order": {"agree": 0, "disagree": 0, "too_close_to_tell": 3}, "mean_difference": 0.0167, "mean_absolute_difference_as_percent_of_the_mean_size": 3.5, "mean_absolute_difference_in_changes_between_members_as_percent_of_their_mean_size": null}, "RPBE-D3 against CCSD(T)-corrected": {"on_each_member's_sign": {"agree": 3, "disagree": 0}, "on_each_pair's_order": {"agree": 0, "disagree": 0, "too_close_to_tell": 3}, "mean_difference": 0.0633, "mean_absolute_difference_as_percent_of_the_mean_size": 13.3, "mean_absolute_difference_in_changes_between_members_as_percent_of_their_mean_size": null}, "HSE06-D3 against CCSD(T)-corrected": {"on_each_member's_sign": {"agree": 3, "disagree": 0}, "on_each_pair's_order": {"agree": 0, "disagree": 0, "too_close_to_tell": 3}, "mean_difference": -0.14, "mean_absolute_difference_as_percent_of_the_mean_size": 29.4, "mean_absolute_difference_in_changes_between_members_as_percent_of_their_mean_size": null}, "ωB97M-V against CCSD(T)-corrected": {"on_each_member's_sign": {"agree": 3, "disagree": 0}, "on_each_pair's_order": {"agree": 0, "disagree": 0, "too_close_to_tell": 3}, "mean_difference": -0.0767, "mean_absolute_difference_as_percent_of_the_mean_size": 16.1, "mean_absolute_difference_in_changes_between_members_as_percent_of_their_mean_size": null}}}]}